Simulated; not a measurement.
{"material": "P4₂/mnm MoO₂(100) on I4/mmm Ba₂ZrO₄(110)", "family": "metals on semiconductors and insulators", "design": {"substrate": "Ba2ZrO4", "film": "MoO2 P4_2/mnm", "fit": 1}, "method": "One abrupt interface between two stoichiometric slabs in vacuum, at 0 K, with the film strained to the substrate. Indices are on the axes of each space group's standard setting. Each crystal was relaxed beforehand in r²SCAN+rVV10 in VASP. The learned potential PET-MAD ranked its faces and endings, and with D3 chose the arrangement, and but for magnetic metals and some other magnets set the film's thinning and inner displacements and each slab's far face, which DFT holds as they are. r²SCAN+rVV10 in our DFT code (PAW, 480 eV, dipole correction) relaxed up to 6 Å on each side of the interface, and the same atoms of each slab alone, for up to three pairs of endings. The values are those of the pair with the highest work of separation less the cost of its two cuts, which is the potential's less what the bare slabs gain in DFT. Band edges are those of the unstrained bulk crystals in HSE06, plus any spin–orbit shift from r²SCAN in VASP, lined up by the atoms' potentials in each slab's middle, and followed to the interface along any field there.", "check_against_measurements": {"summary": "The barriers were compared with published measurements on 249 pairs, whatever face was measured and with a pair's two barriers related by its measured gap, and were 0.45 eV off for electrons and 0.53 for holes (root mean square), with the largest misses on wide gaps. Their differences between two substrates under one metal beat predicting none, though for electrons only narrowly without the gaps of over 5 eV, but those between two metals on one substrate didn't: they were 0.44 eV off against 0.38, though 70% of those measured at 0.2 eV or more had the right sign. The works were compared with those of 62 pairs, mostly from liquid drops on ceramics or glass and then raised by 28% (the median by which the solid metals' calculated surface energies exceed their liquids' measured surface tensions), and were 0.76 J/m² too high on average, most of all on nitrides, SiC and diamond, and their differences were worse than predicting none (1.04 against 0.54 J/m²). The dipole is unchecked. Where two metals' barriers were calculated to differ by 0.65 eV or more, the measured difference was typically a third of that, so a ranking of metals is the calculation's, and may not hold in real contacts. The 25 electron barriers that were calculated at 0.6 eV or less, with 1.5 eV or more for holes, were 0.5 eV too low on average. About a fifth of the library was added after this comparison: most of its magnets, ordered alloys and semimetals, every crystal of over 24 atoms, and those with Pr, Nd or a noble gas. Eleven electron barriers with those metals, seven of them Cr's, were then 0.77 eV off, or 0.43 without Cr on BN, which was 2.2 eV too low. Three more were stopped unfinished.", "properties": {"electron barrier": {"bar": "missed, with an error in a change of substrate of 0.63 eV, against a bar of 0.40 and 1.31 for predicting no change", "least_change_taken_as_resolved": "0.65 eV"}, "hole barrier": {"bar": "missed, with an error in a change of substrate of 0.80 eV, against a bar of 0.40 and 1.71 for predicting no change", "least_change_taken_as_resolved": "0.8 eV"}}, "failed": {"a barrier's change between two metals on one substrate": "an error of 0.44 eV, against a bar of 0.40 and 0.38 for predicting no change", "work of separation": "an error in a change of 1.04 J/m², against a bar of 0.45 and 0.54 for predicting no change"}}, "known_limit": "Against measurements of liquid metals on crystals with a gap, this method's works of separation did worse than predicting no change. They are those of ideal, clean faces, and can be many times the measured ones, above all on diamond, SiC and nitrides. Our DFT code often warns that a k-mesh, which is shifted off Γ, lacks the crystal's symmetry. For 107 bulk crystals with that warning, the HSE06 gaps were within 0.1 eV of VASP's. Its effect on the slabs is untested.", "warnings": ["MoO₂ is taken to have no magnetic order, and so has no spin here, whether or not r²SCAN would give it a moment.", "Nothing tests how far the two crystals would react in time, or whether this interface could be grown. Other faces, endings or oxygen contents can give very different values."], "caution": "Some of these results are doubtful; see the notes after them.", "substrate": {"formula": "Ba2ZrO4", "space_group": "I4/mmm", "lattice_lengths_A": [4.182, 4.182, 13.431], "face": "(110)", "cells_in_the_ending": 1, "outer_planes_before_relaxing": "O, Ba₂ZrO₂ at 1.5 Å, O₂ at 3.0 Å (the cut goes through a plane of O₂, and leaves it partly filled, with O)", "on_the_relaxed_bare_face": "each element's outermost atom lies at a depth of 0.0 Å for O, 1.1 Å for Zr and 1.1 Å for Ba", "hse06_gap_eV": 4.61, "r2scan_rvv10_gap_without_spin_orbit_coupling_eV": 3.61, "spin_orbit_coupling_included": true, "bare_ionisation_energy_eV": 6.25, "bare_electron_affinity_eV": 1.64}, "film": {"formula": "MoO2", "space_group": "P4_2/mnm", "lattice_lengths_A": [4.912, 4.912, 2.706], "face": "(100)", "cells_in_the_ending": 1, "outer_planes_before_relaxing": "O, Mo at 1.1 Å, O at 2.1 Å, O at 2.5 Å", "on_the_relaxed_bare_face": "each element's outermost atom lies at a depth of 0.0 Å for O and 1.3 Å for Mo", "note": "The lattice lengths are the unstrained crystal's, and the bare levels the strained film's.", "bare_work_function_eV": 6.25}, "fit": "6 cells of MoO₂(100) on 2 of Ba₂ZrO₄(110), with [012] along [1-1-1], in 79.4 Å² and 188 atoms; the film is strained by +0.4% and −0.8% in the plane and +0.3% along its normal", "values": {"electron_barrier_eV": 1.96, "hole_barrier_eV": 2.65, "work_of_separation_J_per_m2": 1.5, "shortest_distance_across_A": 1.87, "interface_dipole_eV": 2.65}, "standard_errors": {}, "definitions": {"electron_barrier_eV": "The substrate's conduction edge less the Fermi level.", "hole_barrier_eV": "The Fermi level less the substrate's valence edge.", "work_of_separation_J_per_m2": "The energy to part the interface into two relaxed slabs, with the film still strained.", "shortest_distance_across_A": "The shortest distance between an atom of the substrate and one of the film.", "interface_dipole_eV": "How far joining raises the film's levels against the substrate's, from where a common vacuum level puts them."}, "search": ["the learned potential PET-MAD, with D3's dispersion, relaxed 32 placings, and has a work of separation of 1.39 J/m² for this one", "Ba₂ZrO₄ ends, before relaxing and in one cell of its face, in O, Ba₂ZrO₂ at 1.5 Å, O₂ at 3.0 Å (the cut goes through a plane of O₂, and leaves it partly filled, with O)", "MoO₂ ends, before relaxing and in one cell of its face, in O, Mo at 1.1 Å, O at 2.1 Å, O at 2.5 Å"], "other_endings": [], "bonding": "shortest distance across 1.87 Å (Mo–O, the film's atom first); contacts within 1.17 times their covalent radii and 0.7 Å of both atoms' shortest: Mo–O 2.5 per nm² at 1.87–1.89 Å, O–Zr 1.3 per nm² at 2.23 Å, O–Ba 10.1 per nm² at 2.54–3.28 Å", "structure": {"cell_A": [[2.957, 6.715, 0.0], [-8.871, 6.715, 0.0], [0.0, 0.0, 48.0]], "symbols": "O Ba Ba Zr O O O O Ba Ba Zr O O O O Ba Ba Zr O O O O Ba Ba Zr O O O O Ba Ba Zr O O O O Ba Ba Zr O O O O Ba Ba Zr O O O O Ba Ba Zr O O O O Ba Ba Zr O O O O Ba Ba Zr O O O O Ba Ba Zr O O O O Ba Ba Zr O O O O Ba Ba Zr O O O O Ba Ba Zr O O O O Mo O O Mo O O Mo O O Mo O O Mo O O Mo O O Mo O O Mo O O Mo O O Mo O O Mo O O Mo O O Mo O O Mo O O Mo O O Mo O O Mo O O Mo O O Mo O O Mo O O Mo O O Mo O O Mo O O Mo O O Mo O O Mo O O Mo O O Mo O O Mo O O Mo O", "substrate_atoms": 98, "positions_from_the_learned_potential_A": [[-4.88, 6.72, 7.4], [-0.13, 4.67, 8.48], [-6.04, 8.77, 8.48], [2.68, 6.72, 8.45], [0.18, 2.02, 8.44], [-5.73, 11.41, 8.43], [-7.26, 6.72, 9.83], [-4.28, 6.71, 10.12], [-5.9, 11.46, 11.44], [0.01, 1.98, 11.44], [-5.94, 6.72, 11.4], [-5.91, 8.84, 11.39], [-0.0, 4.59, 11.39], [-4.44, 6.72, 12.91], [-7.39, 6.72, 12.91], [-0.0, 4.73, 14.39], [-5.91, 8.7, 14.39], [-8.87, 6.72, 14.39], [0.0, 2.12, 14.39], [-5.91, 11.31, 14.39], [-7.39, 6.72, 15.86], [-4.44, 6.72, 15.86], [-5.91, 11.45, 17.34], [0.0, 1.98, 17.34], [-5.91, 6.72, 17.34], [-5.91, 8.83, 17.34], [-0.0, 4.6, 17.34], [-4.44, 6.72, 18.82], [-7.39, 6.72, 18.82], [-0.0, 4.73, 20.3], [-5.91, 8.7, 20.3], [0.0, 0.0, 20.3], [0.0, 2.12, 20.3], [-5.91, 11.31, 20.3], [-7.39, 6.72, 21.78], [-4.44, 6.72, 21.78], [-5.92, 11.48, 23.22], [0.01, 2.01, 23.22], [-5.93, 6.7, 23.26], [-5.92, 8.83, 23.19], [0.04, 4.62, 23.2], [-4.48, 6.78, 24.78], [-7.25, 6.67, 24.87], [0.15, 4.58, 26.21], [-5.8, 8.92, 25.98], [0.01, 0.11, 26.19], [0.35, 2.11, 25.86], [-5.94, 11.47, 25.91], [-3.64, 6.16, 28.05], [1.03, 6.72, 7.4], [-6.04, 4.67, 8.48], [-0.13, 8.77, 8.48], [-3.23, 6.72, 8.45], [-2.77, 8.74, 8.44], [-2.77, 4.7, 8.43], [-1.35, 6.72, 9.83], [1.64, 6.71, 10.12], [-2.94, 4.74, 11.44], [-2.95, 8.69, 11.44], [-0.03, 6.72, 11.4], [0.0, 8.84, 11.39], [-5.92, 4.59, 11.39], [1.48, 6.72, 12.91], [-1.48, 6.72, 12.91], [-5.91, 4.73, 14.39], [0.0, 8.7, 14.39], [-2.96, 6.72, 14.39], [-2.96, 8.83, 14.39], [-2.96, 4.6, 14.39], [-1.48, 6.72, 15.86], [1.48, 6.72, 15.86], [-2.96, 4.73, 17.34], [-2.96, 8.7, 17.34], [-0.0, 6.72, 17.34], [-0.0, 8.83, 17.34], [-5.91, 4.6, 17.34], [1.48, 6.72, 18.82], [-1.48, 6.72, 18.82], [-5.91, 4.73, 20.3], [-0.0, 8.7, 20.3], [-2.96, 6.72, 20.3], [-2.96, 8.83, 20.3], [-2.96, 4.6, 20.3], [-1.48, 6.72, 21.78], [1.48, 6.72, 21.78], [-2.95, 4.69, 23.14], [-2.94, 8.72, 23.19], [0.02, 6.72, 23.29], [-0.07, 8.81, 23.19], [-5.92, 4.6, 23.22], [1.53, 6.84, 24.74], [-1.3, 6.61, 24.95], [-5.93, 4.61, 26.24], [-0.15, 8.93, 26.24], [-2.99, 6.62, 26.08], [-2.85, 8.69, 25.87], [-3.13, 4.63, 25.67], [1.4, 7.5, 27.62], [-4.66, 4.12, 40.6], [-3.35, 4.53, 39.26], [-6.08, 7.38, 38.39], [-3.9, 5.77, 38.0], [-5.56, 6.18, 36.83], [-4.78, 7.73, 35.83], [-5.02, 4.93, 35.5], [-3.35, 4.51, 34.41], [-6.1, 7.46, 33.33], [-3.89, 5.74, 33.07], [-5.44, 6.22, 31.98], [-4.72, 7.7, 30.76], [-5.0, 4.95, 30.41], [-3.21, 4.81, 29.3], [-6.4, 8.14, 28.34], [-2.2, 5.24, 40.6], [-0.89, 5.65, 39.26], [-3.62, 8.5, 38.39], [-1.44, 6.89, 38.0], [-3.1, 7.3, 36.83], [-2.32, 8.85, 35.83], [-2.56, 6.04, 35.5], [-0.88, 5.63, 34.41], [-3.66, 8.59, 33.34], [-1.42, 6.94, 32.94], [-3.19, 7.24, 32.0], [-2.3, 8.75, 30.86], [-2.48, 6.06, 30.64], [-0.83, 5.41, 29.66], [-4.09, 9.7, 28.16], [-4.17, 9.72, 40.6], [-2.86, 10.12, 39.26], [-5.59, 12.98, 38.39], [-3.41, 11.37, 38.0], [-5.07, 11.77, 36.83], [-7.24, 6.61, 35.83], [-4.53, 10.52, 35.5], [-2.85, 10.11, 34.41], [-5.62, 13.05, 33.39], [-3.39, 11.43, 32.97], [-5.21, 11.78, 32.04], [-7.22, 6.56, 30.98], [-4.53, 10.6, 30.6], [-2.87, 10.04, 29.66], [-8.25, 6.35, 28.3], [-0.23, 0.77, 40.6], [-7.79, 7.88, 39.26], [-1.65, 4.03, 38.39], [0.54, 2.42, 38.0], [-1.13, 2.82, 36.83], [-0.34, 4.37, 35.83], [-0.58, 1.57, 35.5], [-7.78, 7.87, 34.41], [-1.7, 4.07, 33.35], [0.51, 2.45, 32.94], [-1.29, 2.78, 31.97], [-0.34, 4.29, 31.02], [-0.57, 1.62, 30.43], [-7.77, 7.7, 29.65], [-1.6, 4.36, 28.23], [-6.63, 8.6, 40.6], [-5.33, 9.0, 39.26], [0.82, 5.15, 38.39], [-5.87, 10.25, 38.0], [1.34, 3.94, 36.83], [2.12, 5.49, 35.83], [-6.99, 9.4, 35.5], [-5.32, 8.99, 34.41], [0.8, 5.21, 33.37], [-5.87, 10.23, 33.07], [1.46, 4.03, 31.99], [2.14, 5.56, 30.88], [-6.93, 9.42, 30.52], [-5.2, 9.07, 29.61], [0.79, 5.2, 28.64], [0.27, 6.36, 40.6], [1.57, 6.77, 39.26], [-1.15, 9.62, 38.39], [1.03, 8.01, 38.0], [-0.64, 8.42, 36.83], [-2.81, 3.25, 35.83], [-0.09, 7.16, 35.5], [1.58, 6.75, 34.41], [-1.16, 9.69, 33.31], [1.03, 7.93, 32.98], [-0.52, 8.5, 31.89], [-2.8, 3.29, 30.74], [-0.06, 7.16, 30.18], [1.79, 6.81, 29.29], [-4.41, 3.45, 28.35]], "relaxed_positions_A": [[-4.88, 6.72, 7.4], [-0.13, 4.67, 8.48], [-6.04, 8.77, 8.48], [2.68, 6.72, 8.45], [0.18, 2.02, 8.44], [-5.73, 11.41, 8.43], [-7.26, 6.72, 9.83], [-4.28, 6.71, 10.12], [-5.9, 11.46, 11.44], [0.01, 1.98, 11.44], [-5.94, 6.72, 11.4], [-5.91, 8.84, 11.39], [-0.0, 4.59, 11.39], [-4.44, 6.72, 12.91], [-7.39, 6.72, 12.91], [0.0, 4.73, 14.39], [-5.91, 8.7, 14.39], [-8.87, 6.72, 14.39], [0.0, 2.12, 14.39], [-5.91, 11.31, 14.39], [-7.39, 6.72, 15.86], [-4.44, 6.72, 15.86], [-5.91, 11.45, 17.34], [0.0, 1.98, 17.34], [-5.91, 6.72, 17.34], [-5.91, 8.83, 17.34], [0.0, 4.6, 17.34], [-4.44, 6.72, 18.82], [-7.39, 6.72, 18.82], [0.0, 4.73, 20.3], [-5.91, 8.7, 20.3], [0.0, 0.0, 20.3], [0.0, 2.12, 20.3], [-5.91, 11.31, 20.3], [-7.39, 6.72, 21.78], [-4.44, 6.72, 21.78], [-5.92, 11.49, 23.21], [0.02, 2.02, 23.21], [-5.93, 6.71, 23.25], [-5.93, 8.84, 23.17], [0.04, 4.63, 23.21], [-4.47, 6.8, 24.76], [-7.24, 6.7, 24.88], [0.18, 4.61, 26.2], [-5.79, 8.92, 25.95], [0.0, 0.12, 26.18], [0.34, 2.12, 25.87], [-5.93, 11.48, 25.9], [-3.61, 6.2, 28.05], [1.03, 6.72, 7.4], [-6.04, 4.67, 8.48], [-0.13, 8.77, 8.48], [-3.23, 6.72, 8.45], [-2.77, 8.74, 8.44], [-2.77, 4.7, 8.43], [-1.35, 6.72, 9.83], [1.64, 6.71, 10.12], [-2.94, 4.74, 11.44], [-2.95, 8.69, 11.44], [-0.03, 6.72, 11.4], [0.0, 8.84, 11.39], [-5.92, 4.59, 11.39], [1.48, 6.72, 12.91], [-1.48, 6.72, 12.91], [-5.91, 4.73, 14.39], [0.0, 8.7, 14.39], [-2.96, 6.72, 14.39], [-2.96, 8.83, 14.39], [-2.96, 4.6, 14.39], [-1.48, 6.72, 15.86], [1.48, 6.72, 15.86], [-2.96, 4.73, 17.34], [-2.96, 8.7, 17.34], [0.0, 6.72, 17.34], [0.0, 8.83, 17.34], [-5.91, 4.6, 17.34], [1.48, 6.72, 18.82], [-1.48, 6.72, 18.82], [-5.91, 4.73, 20.3], [0.0, 8.7, 20.3], [-2.96, 6.72, 20.3], [-2.96, 8.83, 20.3], [-2.96, 4.6, 20.3], [-1.48, 6.72, 21.78], [1.48, 6.72, 21.78], [-2.95, 4.7, 23.14], [-2.94, 8.72, 23.19], [0.02, 6.73, 23.28], [-0.08, 8.82, 23.18], [-5.92, 4.61, 23.24], [1.53, 6.85, 24.73], [-1.29, 6.63, 24.96], [-5.92, 4.64, 26.23], [-0.12, 8.94, 26.21], [-2.98, 6.65, 26.08], [-2.86, 8.71, 25.89], [-3.15, 4.65, 25.68], [1.39, 7.49, 27.62], [-4.65, 4.06, 40.59], [-3.35, 4.47, 39.25], [-6.08, 7.32, 38.39], [-3.89, 5.71, 37.99], [-5.56, 6.12, 36.83], [-4.77, 7.67, 35.83], [-5.01, 4.86, 35.49], [-3.34, 4.45, 34.41], [-6.09, 7.41, 33.34], [-3.89, 5.69, 33.08], [-5.44, 6.19, 31.97], [-4.73, 7.7, 30.8], [-5.03, 4.95, 30.37], [-3.21, 4.83, 29.29], [-6.37, 8.15, 28.29], [-2.19, 5.18, 40.59], [-0.88, 5.59, 39.25], [-3.61, 8.44, 38.39], [-1.43, 6.83, 37.99], [-3.09, 7.24, 36.83], [-2.31, 8.79, 35.83], [-2.55, 5.98, 35.49], [-0.88, 5.57, 34.41], [-3.65, 8.53, 33.35], [-1.42, 6.88, 32.95], [-3.2, 7.17, 32.0], [-2.29, 8.7, 30.87], [-2.47, 5.98, 30.67], [-0.85, 5.38, 29.65], [-4.06, 9.71, 28.24], [-4.16, 9.66, 40.59], [-2.85, 10.06, 39.25], [-5.58, 12.92, 38.39], [-3.4, 11.31, 37.99], [-5.06, 11.71, 36.83], [-7.24, 6.55, 35.83], [-4.52, 10.46, 35.49], [-2.85, 10.05, 34.41], [-5.62, 12.97, 33.4], [-3.39, 11.37, 32.96], [-5.2, 11.73, 32.01], [-7.22, 6.54, 30.97], [-4.52, 10.57, 30.53], [-2.81, 10.0, 29.68], [-8.25, 6.34, 28.26], [-0.22, 0.71, 40.59], [-7.78, 7.82, 39.25], [-1.64, 3.97, 38.39], [0.54, 2.36, 37.99], [-1.12, 2.76, 36.83], [-0.34, 4.31, 35.83], [-0.58, 1.51, 35.49], [-7.77, 7.81, 34.41], [-1.69, 4.01, 33.34], [0.53, 2.39, 32.91], [-1.29, 2.73, 31.94], [-0.32, 4.24, 31.01], [-0.59, 1.58, 30.4], [-7.79, 7.7, 29.62], [-1.59, 4.38, 28.19], [-6.63, 8.54, 40.59], [-5.32, 8.94, 39.25], [0.82, 5.09, 38.39], [-5.86, 10.19, 37.99], [1.34, 3.88, 36.83], [2.13, 5.43, 35.83], [-6.98, 9.34, 35.49], [-5.31, 8.93, 34.41], [0.82, 5.15, 33.37], [-5.84, 10.17, 33.05], [1.48, 3.99, 31.97], [2.14, 5.56, 30.9], [-6.93, 9.43, 30.45], [-5.25, 8.99, 29.6], [0.87, 5.12, 28.69], [0.27, 6.3, 40.59], [1.58, 6.71, 39.25], [-1.15, 9.56, 38.39], [1.04, 7.95, 37.99], [-0.63, 8.36, 36.83], [-2.8, 3.19, 35.83], [-0.08, 7.1, 35.49], [1.59, 6.69, 34.41], [-1.15, 9.63, 33.3], [1.04, 7.89, 32.99], [-0.5, 8.45, 31.88], [-2.82, 3.27, 30.74], [-0.06, 7.12, 30.17], [1.79, 6.73, 29.28], [-4.37, 3.41, 28.37]], "largest_force_eV_per_A": 0.066}, "notes_on_the_results": {"warnings": ["Ba₂ZrO₄'s bare levels, and so the dipole, are those of its partly filled plane, and may be far from a real surface's. So may the line-up, where the crystals hardly bond.", "The joined cell has rearranged, moving an atom of O in MoO₂ by 1.3 Å, and another search could end elsewhere."]}, "run_times": ["structure search with the learned potential PET-MAD and D3 (188 atoms): 352 s on 16 vCPUs (Intel Xeon).", "r²SCAN+rVV10 potentials and edges of a bulk crystal in our DFT code (7 atoms): 8 s on 16 vCPUs (AMD EPYC).", "HSE06 band edges of a bulk crystal in our DFT code (7 atoms): 9 s on 16 vCPUs (AMD EPYC).", "r²SCAN+rVV10 relaxation of a slab in our DFT code, 3 runs (90 to 188 atoms): 109 to 872 s each on 16 vCPUs (Intel Xeon).", "r²SCAN+rVV10 single point of a slab in our DFT code (188 atoms): 346 s on 60 vCPUs (Intel Xeon).", "r²SCAN+rVV10 single point of a slab in our DFT code, 2 runs (90 to 98 atoms): 83 to 190 s each on 16 vCPUs (Intel Xeon)."]}